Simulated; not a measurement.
{"material": "I-42d SiO₂(110) on P6₃mc CdSe(11-20)", "family": "junctions of semiconductors and insulators", "design": {"substrate": "CdSe", "film": "SiO2 I-42d", "fit": 1}, "method": "One abrupt interface between two stoichiometric slabs in vacuum, at 0 K, with the film strained to the substrate. Indices are on the axes of each space group's standard setting. Each crystal was relaxed beforehand in r²SCAN+rVV10 in VASP. The learned potential PET-MAD ranked its faces and endings, and with D3 chose the arrangement, and but for magnetic metals and some other magnets set the film's thinning and inner displacements and each slab's far face, which DFT holds as they are. r²SCAN+rVV10 in our DFT code (PAW, 480 eV, dipole correction) relaxed up to 6 Å on each side of the interface, and the same atoms of each slab alone, for up to three pairs of endings. The values are those of the pair with the highest work of separation less the cost of its two cuts, which is the potential's. That pair's bare substrate is then looked up in a table, made once beforehand, of the slabs that this library's calculations relaxed for the same cut of that face. The lowest in the same cell and on the same k-mesh is taken, unless one on another mesh, or in a smaller cell that tiles this one, is clearly lower. Any with more paired anions is passed over. Here that gives none that is over 0.05 J/m² lower than the search's own. The bare film is the search's own, and may not be its lowest. The film is then joined to the relaxed bare substrate again, as it is wherever under 0.5 J/m² of work is left. On that build the new cell ends 0.24 J/m² below the first, so it's reported, and its positions from the learned potential are that placing's. The single points of both bare slabs are then that build's too, as are the bulk runs that line the slabs up. HSE06's edges are from an earlier build, and keep the places that they have there against the middle of r²SCAN+rVV10's gap. Band edges are those of the unstrained bulk crystals in HSE06, plus any spin–orbit shift, lined up by the atoms' potentials in each slab's middle, and followed to the interface along any field there. The spin–orbit shifts of CdSe are from r²SCAN in VASP.", "check_against_measurements": {"summary": "The valence offsets were compared with published measurements on 103 pairs, whatever face was measured, and the conduction offsets on 40, many of them derived from measured gaps. They were 0.91 and 0.93 eV off (root mean square). Half of the valence offsets were within 0.38 eV, but 19 missed by over 1 eV, and the worst by 3.9 eV. Sorted afterwards, those with a face that is said to be made neutral by a partly filled plane, or with a warning of a field, did no better than predicting no change, and those with a gap of over 6 eV were about 1.2 eV off. The work and the dipole are unchecked. About a fifth of the library was added after this comparison: most of its magnets, ordered alloys and semimetals, every crystal of over 24 atoms, and those with Pr, Nd or a noble gas.", "properties": {"valence offset": {"bar": "missed, with a mean error in a change of 0.92 eV, against a bar of 0.35 and 1.76 for predicting no change", "least_change_taken_as_resolved": "0.95 eV"}, "conduction offset": {"bar": "missed, with a mean error in a change of 0.70 eV, against a bar of 0.35 and 1.42 for predicting no change", "least_change_taken_as_resolved": "0.95 eV"}}}, "known_limit": "Our DFT code often warns that a k-mesh, which is shifted off Γ, lacks the crystal's symmetry. For 107 bulk crystals with that warning, the HSE06 gaps were within 0.1 eV of VASP's. Its effect on the slabs is untested.", "warnings": ["Nothing tests how far the two crystals would react in time, or whether this interface could be grown. Other faces, endings or oxygen contents can give very different values."], "caution": "Some of these results are doubtful; see the notes after them.", "substrate": {"formula": "CdSe", "space_group": "P6_3mc", "lattice_lengths_A": [4.328, 4.328, 7.049], "face": "(11-20)", "cells_in_the_ending": 1, "outer_planes_before_relaxing": "Cd₂Se₂, Cd₂Se₂ at 2.2 Å", "on_the_relaxed_bare_face": "each element's outermost atom lies at a depth of 0.0 Å for Se and 0.7 Å for Cd", "hse06_gap_eV": 1.46, "r2scan_rvv10_gap_without_spin_orbit_coupling_eV": 1.08, "spin_orbit_coupling_included": true, "bare_ionisation_energy_eV": 6.15, "bare_electron_affinity_eV": 4.69}, "film": {"formula": "SiO2", "space_group": "I-42d", "lattice_lengths_A": [4.886, 4.886, 7.298], "face": "(110)", "cells_in_the_ending": 1, "outer_planes_before_relaxing": "O, Si at 0.5 Å, O at 1.0 Å, O at 1.7 Å", "on_the_relaxed_bare_face": "each element's outermost atom lies at a depth of 0.0 Å for O and 1.2 Å for Si", "note": "The lattice lengths are the unstrained crystal's, and the bare levels the strained film's.", "hse06_gap_eV": 7.83, "r2scan_rvv10_gap_without_spin_orbit_coupling_eV": 6.54, "spin_orbit_coupling_included": false, "bare_ionisation_energy_eV": 9.61, "bare_electron_affinity_eV": 1.79}, "fit": "2 cells of SiO₂(110) on 1 of CdSe(11-20), in 52.8 Å² and 110 atoms; the film is strained by +2.7% and +2.0% in the plane and −2.1% along its normal", "values": {"valence_offset_eV": -3.95, "conduction_offset_eV": 2.42, "work_of_separation_J_per_m2": 0.19, "shortest_distance_across_A": 2.7, "interface_dipole_eV": -0.48, "alignment": "straddling (type I), with the lower conduction edge in CdSe and the higher valence edge in CdSe"}, "standard_errors": {}, "definitions": {"valence_offset_eV": "The film's valence edge less the substrate's.", "conduction_offset_eV": "The film's conduction edge less the substrate's.", "work_of_separation_J_per_m2": "The energy to part the interface into two relaxed slabs, with the film still strained.", "shortest_distance_across_A": "The shortest distance between an atom of the substrate and one of the film.", "interface_dipole_eV": "How far joining raises the film's levels against the substrate's, from where a common vacuum level puts them."}, "search": ["the learned potential PET-MAD, with D3's dispersion, relaxed 32 placings, and has a work of separation of 0.83 J/m² for the first joined cell, against its own bare slabs", "CdSe ends, before relaxing and in one cell of its face, in Cd₂Se₂, Cd₂Se₂ at 2.2 Å", "SiO₂ ends, before relaxing and in one cell of its face, in O, Si at 0.5 Å, O at 1.0 Å, O at 1.7 Å"], "other_endings": [], "bonding": "shortest distance across 2.70 Å (O–Cd, the film's atom first); contacts within 1.17 times their covalent radii and 0.7 Å of both atoms' shortest: none", "structure": {"cell_A": [[7.049, 0.0, 0.0], [0.0, 7.497, 0.0], [0.0, 0.0, 56.0]], "symbols": "Cd Cd Se Se Cd Cd Se Se Cd Cd Se Se Cd Cd Se Se Cd Cd Se Se Cd Cd Se Se Cd Cd Se Se Cd Cd Se Se Cd Cd Se Se Cd Cd Se Se Cd Cd Se Se O Si O O Si O O Si O O Si O O Si O O Si O O Si O O Si O O Si O O Si O O Si O O Si O O Si O O Si O O Si O O Si O O Si O O Si O O Si O O Si O O Si O O Si O", "substrate_atoms": 44, "positions_from_the_learned_potential_A": [[6.67, 4.56, 7.71], [3.14, 2.93, 7.71], [4.26, 5.13, 7.02], [0.74, 2.36, 7.02], [7.03, 1.24, 9.26], [3.5, 6.25, 9.26], [4.35, 1.27, 9.35], [0.82, 6.22, 9.35], [7.02, 4.98, 11.53], [3.49, 2.51, 11.53], [4.36, 5.01, 11.47], [0.84, 2.48, 11.47], [7.05, 1.25, 13.65], [3.52, 6.25, 13.65], [4.39, 1.25, 13.65], [0.87, 6.25, 13.65], [7.05, 5.0, 15.82], [3.52, 2.5, 15.82], [4.39, 5.0, 15.82], [0.87, 2.5, 15.82], [7.05, 1.25, 17.98], [3.52, 6.25, 17.98], [4.39, 1.25, 17.98], [0.87, 6.25, 17.98], [7.05, 5.0, 20.15], [3.52, 2.5, 20.15], [4.39, 5.0, 20.15], [0.87, 2.5, 20.15], [7.05, 1.25, 22.31], [3.52, 6.25, 22.31], [4.39, 1.25, 22.31], [0.87, 6.25, 22.31], [7.02, 4.99, 24.43], [3.49, 2.51, 24.43], [4.36, 5.01, 24.5], [0.84, 2.48, 24.5], [7.03, 1.25, 26.71], [3.5, 6.25, 26.71], [4.36, 1.28, 26.61], [0.83, 6.22, 26.61], [6.67, 4.57, 28.24], [3.15, 2.94, 28.24], [4.27, 5.14, 28.95], [0.75, 2.37, 28.95], [4.43, 1.05, 48.98], [5.54, 0.34, 48.24], [7.03, 0.87, 47.97], [5.4, 6.43, 47.47], [4.21, 5.54, 46.84], [6.58, 2.75, 46.24], [1.29, 0.86, 45.68], [2.49, 7.47, 45.09], [3.69, 0.94, 44.58], [5.45, 2.81, 43.88], [4.22, 1.89, 43.38], [6.52, 6.56, 42.89], [4.76, 0.94, 42.19], [5.98, 0.01, 41.69], [0.16, 0.94, 41.2], [5.45, 6.56, 40.49], [4.22, 5.63, 40.0], [6.52, 2.82, 39.51], [1.23, 0.94, 38.8], [2.46, 0.01, 38.31], [3.69, 0.94, 37.82], [5.45, 2.81, 37.11], [4.22, 1.89, 36.62], [6.57, 6.6, 36.14], [4.81, 0.84, 35.52], [5.95, 7.4, 34.88], [0.06, 0.75, 34.14], [5.46, 6.26, 33.83], [4.3, 5.5, 33.01], [6.55, 2.33, 32.1], [1.76, 0.95, 32.06], [3.37, 0.81, 32.04], [4.13, 1.76, 33.19], [0.91, 4.8, 48.98], [2.02, 4.09, 48.24], [3.51, 4.62, 47.97], [1.88, 2.69, 47.47], [0.68, 1.79, 46.84], [3.06, 6.5, 46.24], [4.81, 4.61, 45.68], [6.02, 3.72, 45.09], [0.17, 4.69, 44.58], [1.93, 6.56, 43.88], [0.7, 5.63, 43.38], [3.0, 2.82, 42.89], [1.23, 4.69, 42.19], [2.46, 3.76, 41.69], [3.69, 4.69, 41.2], [1.93, 2.81, 40.49], [0.7, 1.89, 40.0], [3.0, 6.56, 39.51], [4.76, 4.69, 38.8], [5.98, 3.76, 38.31], [0.16, 4.69, 37.82], [1.93, 6.56, 37.11], [0.7, 5.63, 36.62], [3.08, 2.82, 35.92], [1.19, 4.65, 35.47], [2.34, 3.75, 34.81], [3.32, 4.81, 34.09], [1.54, 2.89, 33.71], [0.7, 1.72, 33.01], [3.66, 6.71, 32.1], [4.77, 4.24, 32.07], [4.96, 2.62, 32.03], [4.17, 1.71, 30.87]], "relaxed_positions_A": [[6.67, 4.56, 7.71], [3.14, 2.93, 7.71], [4.26, 5.13, 7.02], [0.74, 2.36, 7.02], [7.03, 1.24, 9.26], [3.5, 6.25, 9.26], [4.35, 1.27, 9.35], [0.82, 6.22, 9.35], [7.02, 4.98, 11.53], [3.49, 2.51, 11.53], [4.36, 5.01, 11.47], [0.84, 2.48, 11.47], [7.05, 1.25, 13.65], [3.52, 6.25, 13.65], [4.39, 1.25, 13.65], [0.87, 6.25, 13.65], [7.05, 5.0, 15.82], [3.52, 2.5, 15.82], [4.39, 5.0, 15.82], [0.87, 2.5, 15.82], [7.05, 1.25, 17.98], [3.52, 6.25, 17.98], [4.39, 1.25, 17.98], [0.87, 6.25, 17.98], [7.05, 5.0, 20.15], [3.52, 2.5, 20.15], [4.39, 5.0, 20.15], [0.87, 2.5, 20.15], [7.05, 1.25, 22.31], [3.52, 6.25, 22.31], [4.39, 1.25, 22.31], [0.87, 6.25, 22.31], [7.04, 4.98, 24.44], [3.51, 2.49, 24.47], [4.38, 4.99, 24.48], [0.85, 2.47, 24.5], [7.05, 1.25, 26.71], [3.54, 6.21, 26.69], [4.38, 1.24, 26.65], [0.87, 6.23, 26.6], [6.74, 4.56, 28.23], [3.28, 2.79, 28.47], [4.33, 5.11, 28.92], [0.78, 2.35, 28.95], [4.41, 1.08, 48.96], [5.53, 0.37, 48.22], [7.01, 0.9, 47.95], [5.38, 6.46, 47.44], [4.19, 5.57, 46.82], [6.56, 2.78, 46.22], [1.27, 0.89, 45.66], [2.48, 7.5, 45.07], [3.67, 0.97, 44.56], [5.43, 2.84, 43.85], [4.2, 1.92, 43.36], [6.5, 6.59, 42.87], [4.74, 0.97, 42.16], [5.97, 0.04, 41.67], [0.14, 0.97, 41.18], [5.43, 6.59, 40.47], [4.2, 5.66, 39.98], [6.5, 2.84, 39.49], [1.21, 0.97, 38.78], [2.44, 0.04, 38.29], [3.67, 0.97, 37.8], [5.43, 2.84, 37.09], [4.2, 1.92, 36.6], [6.54, 6.62, 36.13], [4.8, 0.87, 35.5], [5.93, 7.42, 34.87], [0.06, 0.76, 34.14], [5.43, 6.28, 33.82], [4.28, 5.52, 32.99], [6.52, 2.31, 32.09], [1.74, 0.93, 32.05], [3.34, 0.81, 32.0], [4.11, 1.74, 33.15], [0.89, 4.83, 48.96], [2.0, 4.12, 48.22], [3.49, 4.65, 47.95], [1.86, 2.72, 47.44], [0.66, 1.82, 46.82], [3.04, 6.53, 46.22], [4.79, 4.64, 45.66], [6.0, 3.75, 45.07], [0.15, 4.72, 44.56], [1.91, 6.59, 43.85], [0.68, 5.66, 43.36], [2.98, 2.84, 42.87], [1.21, 4.72, 42.16], [2.44, 3.79, 41.67], [3.67, 4.72, 41.18], [1.91, 2.84, 40.47], [0.68, 1.92, 39.98], [2.98, 6.59, 39.49], [4.74, 4.72, 38.78], [5.97, 3.79, 38.29], [0.14, 4.72, 37.8], [1.91, 6.59, 37.09], [0.68, 5.66, 36.6], [3.06, 2.85, 35.9], [1.16, 4.67, 35.45], [2.31, 3.77, 34.78], [3.28, 4.84, 34.06], [1.52, 2.9, 33.69], [0.68, 1.72, 33.0], [3.65, 6.71, 32.07], [4.77, 4.24, 32.1], [4.95, 2.63, 32.02], [4.12, 1.75, 30.82]], "largest_force_eV_per_A": 0.018}, "notes_on_the_results": {"warnings": ["The joined cell has rearranged, moving an atom of O in SiO₂ by 2.7 Å, and another search could end elsewhere.", "Alone, the slab of SiO₂ has rearranged, moving an atom of O by 2.7 Å, much as in the joined cell. Its bare levels are that slab's, and the work is measured against it.", "The comparison with measurements had each search's own bare slabs and joined cell, so it doesn't test a work that is found this way."]}, "run_times": ["structure search with the learned potential PET-MAD and D3 (110 atoms): 301 s on 16 vCPUs (AMD EPYC).", "r²SCAN+rVV10 potentials and edges of a bulk crystal in our DFT code, 2 runs (4 to 6 atoms): 6 s each on 16 vCPUs (AMD EPYC).", "HSE06 band edges of a bulk crystal in our DFT code, 2 runs (4 to 6 atoms): 8 to 26 s each on 16 vCPUs (AMD EPYC, Intel Xeon).", "r²SCAN+rVV10 relaxation of a slab in our DFT code, 3 runs (44 to 110 atoms): 48 to 163 s each on 16 vCPUs (AMD EPYC).", "r²SCAN+rVV10 single point of a slab in our DFT code, 3 runs (44 to 110 atoms): 24 to 142 s each on 16 vCPUs (AMD EPYC).", "r²SCAN+rVV10 single point of a slab in our DFT code, 2 runs (110 atoms): 165 to 218 s each on 16 vCPUs (AMD EPYC, Intel Xeon).", "r²SCAN+rVV10 single point of a slab in our DFT code, 2 runs (44 to 66 atoms): 42 to 121 s each on 8 vCPUs (AMD EPYC, Intel Xeon).", "potentials and band edges of a bulk crystal in our DFT code, in r²SCAN+rVV10, 2 runs (4 to 6 atoms): 9 to 12 s each on 16 vCPUs (AMD EPYC, Intel Xeon).", "search of a film's placings with the learned potential PET-MAD and D3 (110 atoms): 53 s on 16 vCPUs (Intel Xeon).", "r²SCAN+rVV10 relaxation of a slab in our DFT code (110 atoms): 138 s on 16 vCPUs (AMD EPYC).", "HSE06 band edges of CdSe, at listed points and over the zone, in our DFT code (4 atoms): 12 s on 16 vCPUs (Intel Xeon).", "HSE06 band edges of SiO₂, at listed points and over the zone, in our DFT code (6 atoms): 9 s on 16 vCPUs (AMD EPYC)."]}